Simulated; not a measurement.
{"material": "R-3m Sb(0001) on Pm-3m SrTiO₃(110)", "family": "metals on semiconductors and insulators", "design": {"substrate": "SrTiO3", "film": "Sb", "fit": 1}, "method": "One abrupt interface between two stoichiometric slabs in vacuum, at 0 K, with the film strained to the substrate. Indices are on the axes of each space group's standard setting. Each crystal was relaxed beforehand in r²SCAN+rVV10 in VASP. The learned potential PET-MAD ranked its faces and endings, and with D3 chose the arrangement, and but for magnetic metals and some other magnets set the film's thinning and inner displacements and each slab's far face, which DFT holds as they are. r²SCAN+rVV10 in our DFT code (PAW, 480 eV, dipole correction) relaxed up to 6 Å on each side of the interface, and the same atoms of each slab alone, for up to three pairs of endings. The values are those of the pair with the highest work of separation less the cost of its two cuts, which is the potential's less what the bare slabs gain in DFT. Band edges are those of the unstrained bulk crystals in HSE06, plus any spin–orbit shift from r²SCAN in VASP, lined up by the atoms' potentials in each slab's middle, and followed to the interface along any field there.", "check_against_measurements": {"summary": "The barriers were compared with published measurements on 249 pairs, whatever face was measured and with a pair's two barriers related by its measured gap, and were 0.45 eV off for electrons and 0.53 for holes (root mean square), with the largest misses on wide gaps. Their differences between two substrates under one metal beat predicting none, though for electrons only narrowly without the gaps of over 5 eV, but those between two metals on one substrate didn't: they were 0.44 eV off against 0.38, though 70% of those measured at 0.2 eV or more had the right sign. The works were compared with those of 62 pairs, mostly from liquid drops on ceramics or glass and then raised by 28% (the median by which the solid metals' calculated surface energies exceed their liquids' measured surface tensions), and were 0.76 J/m² too high on average, most of all on nitrides, SiC and diamond, and their differences were worse than predicting none (1.04 against 0.54 J/m²). The dipole is unchecked. Where two metals' barriers were calculated to differ by 0.65 eV or more, the measured difference was typically a third of that, so a ranking of metals is the calculation's, and may not hold in real contacts. The 25 electron barriers that were calculated at 0.6 eV or less, with 1.5 eV or more for holes, were 0.5 eV too low on average. About a fifth of the library was added after this comparison: most of its magnets, ordered alloys and semimetals, every crystal of over 24 atoms, and those with Pr, Nd or a noble gas. Eleven electron barriers with those metals, seven of them Cr's, were then 0.77 eV off, or 0.43 without Cr on BN, which was 2.2 eV too low. Three more were stopped unfinished.", "properties": {"electron barrier": {"bar": "missed, with an error in a change of substrate of 0.63 eV, against a bar of 0.40 and 1.31 for predicting no change", "least_change_taken_as_resolved": "0.65 eV"}, "hole barrier": {"bar": "missed, with an error in a change of substrate of 0.80 eV, against a bar of 0.40 and 1.71 for predicting no change", "least_change_taken_as_resolved": "0.8 eV"}}, "failed": {"a barrier's change between two metals on one substrate": "an error of 0.44 eV, against a bar of 0.40 and 0.38 for predicting no change", "work of separation": "an error in a change of 1.04 J/m², against a bar of 0.45 and 0.54 for predicting no change"}}, "known_limit": "Against measurements of liquid metals on crystals with a gap, this method's works of separation did worse than predicting no change. They are those of ideal, clean faces, and can be many times the measured ones, above all on diamond, SiC and nitrides.", "warnings": ["Nothing tests how far the two crystals would react in time, or whether this interface could be grown. Other faces, endings or oxygen contents can give very different values."], "caution": "Some of these results are doubtful; see the notes after them.", "substrate": {"formula": "SrTiO3", "space_group": "Pm-3m", "lattice_lengths_A": [3.902, 3.902, 3.902], "face": "(110)", "cells_in_the_ending": 1, "outer_planes_before_relaxing": "O, SrTiO at 1.4 Å, O₂ at 2.8 Å (the cut goes through a plane of O₂, and leaves it partly filled, with O)", "on_the_relaxed_bare_face": "each element's outermost atom lies at a depth of 0.0 Å for O, 1.0 Å for Ti and 1.0 Å for Sr", "hse06_gap_eV": 3.34, "r2scan_rvv10_gap_without_spin_orbit_coupling_eV": 2.27, "spin_orbit_coupling_included": true, "bare_ionisation_energy_eV": 7.16, "bare_electron_affinity_eV": 3.83}, "film": {"formula": "Sb", "space_group": "R-3m", "lattice_lengths_A": [4.33, 4.33, 11.337], "face": "(0001)", "cells_in_the_ending": 1, "outer_planes_before_relaxing": "Sb, Sb at 1.5 Å", "note": "The lattice lengths are the unstrained crystal's, and the bare levels the strained film's.", "bare_work_function_eV": 4.57}, "fit": "5 cells of Sb(0001) on 4 of SrTiO₃(110), with [10-10] along [001], in 86.1 Å² and 180 atoms; the film is strained by +4.1% and +2.0% in the plane and −4.1% along its normal", "values": {"electron_barrier_eV": 0.59, "hole_barrier_eV": 2.75, "work_of_separation_J_per_m2": 0.35, "shortest_distance_across_A": 3.12, "interface_dipole_eV": 0.15}, "standard_errors": {}, "definitions": {"electron_barrier_eV": "The substrate's conduction edge less the Fermi level.", "hole_barrier_eV": "The Fermi level less the substrate's valence edge.", "work_of_separation_J_per_m2": "The energy to part the interface into two relaxed slabs, with the film still strained.", "shortest_distance_across_A": "The shortest distance between an atom of the substrate and one of the film.", "interface_dipole_eV": "How far joining raises the film's levels against the substrate's, from where a common vacuum level puts them."}, "search": ["the learned potential PET-MAD, with D3's dispersion, relaxed 32 placings, and has a work of separation of 0.43 J/m² for this one", "SrTiO₃ ends, before relaxing and in one cell of its face, in O, SrTiO at 1.4 Å, O₂ at 2.8 Å (the cut goes through a plane of O₂, and leaves it partly filled, with O)", "Sb ends, before relaxing and in one cell of its face, in Sb, Sb at 1.5 Å"], "other_endings": [], "bonding": "shortest distance across 3.12 Å (Sb–O, the film's atom first); contacts within 1.17 times their covalent radii and 0.7 Å of both atoms' shortest: Sb–Sr 3.5 per nm² at 3.56–3.84 Å", "structure": {"cell_A": [[-7.804, 0.0, 0.0], [-3.902, -11.036, 0.0], [0.0, 0.0, 48.0]], "symbols": "O Sr Ti O O O Sr Ti O O O Sr Ti O O O Sr Ti O O O Sr Ti O O O Sr Ti O O O Sr Ti O O O Sr Ti O O O Sr Ti O O O Sr Ti O O O Sr Ti O O O Sr Ti O O O Sr Ti O O O Sr Ti O O O Sr Ti O O O Sr Ti O O O Sr Ti O O O Sr Ti O O O Sr Ti O O O Sr Ti O O O Sr Ti O O O Sr Ti O O O Sr Ti O O O Sr Ti O O O Sr Ti O O O Sr Ti O O O Sr Ti O O O Sr Ti O O Sb Sb Sb Sb Sb Sb Sb Sb Sb Sb Sb Sb Sb Sb Sb Sb Sb Sb Sb Sb Sb Sb Sb Sb Sb Sb Sb Sb Sb Sb Sb Sb Sb Sb Sb Sb Sb Sb Sb Sb", "substrate_atoms": 140, "positions_from_the_learned_potential_A": [[-5.85, -1.08, 7.24], [-7.8, -5.44, 8.32], [-5.85, -2.48, 8.27], [-7.8, -2.92, 8.15], [-5.85, -4.32, 9.56], [-5.85, -1.55, 9.82], [-7.8, -2.72, 11.09], [-5.85, -5.45, 11.05], [-7.8, -5.54, 11.06], [-5.85, -1.38, 12.44], [-5.85, -4.14, 12.44], [-7.8, -5.52, 13.82], [-5.85, -2.76, 13.82], [-7.8, -2.76, 13.82], [-5.85, -4.14, 15.2], [-5.85, -1.38, 15.2], [-7.8, -2.76, 16.58], [-5.85, -5.52, 16.58], [-7.8, -5.52, 16.58], [-5.85, -1.38, 17.96], [-5.85, -4.14, 17.96], [-7.8, -5.52, 19.34], [-5.85, -2.76, 19.34], [-7.8, -2.76, 19.34], [-5.84, -4.12, 20.79], [-5.86, -1.36, 20.66], [-7.81, -2.75, 22.04], [-5.86, -5.48, 22.11], [-7.8, -5.53, 22.1], [-5.84, -1.62, 23.29], [-5.83, -4.41, 23.65], [-7.8, -5.52, 24.83], [-5.85, -2.59, 24.82], [-7.81, -2.99, 24.87], [-5.91, -1.23, 25.92], [-1.95, -1.08, 7.24], [-3.9, -5.44, 8.32], [-1.95, -2.48, 8.27], [-3.9, -2.92, 8.15], [-1.95, -4.32, 9.56], [-1.95, -1.55, 9.82], [-3.9, -2.72, 11.09], [-1.95, -5.45, 11.05], [-3.9, -5.54, 11.06], [-1.95, -1.38, 12.44], [-1.95, -4.14, 12.44], [-3.9, -5.52, 13.82], [-1.95, -2.76, 13.82], [-3.9, -2.76, 13.82], [-1.95, -4.14, 15.2], [-1.95, -1.38, 15.2], [-3.9, -2.76, 16.58], [-1.95, -5.52, 16.58], [-3.9, -5.52, 16.58], [-1.95, -1.38, 17.96], [-1.95, -4.14, 17.96], [-3.9, -5.52, 19.34], [-1.95, -2.76, 19.34], [-3.9, -2.76, 19.34], [-1.97, -4.12, 20.79], [-1.94, -1.36, 20.66], [-3.9, -2.76, 22.04], [-1.97, -5.48, 22.11], [-3.9, -5.61, 22.11], [-1.96, -1.62, 23.3], [-1.98, -4.41, 23.65], [-3.91, -5.52, 24.88], [-1.94, -2.58, 24.82], [-3.9, -2.94, 24.94], [-1.9, -1.22, 25.93], [-5.85, -6.6, 7.24], [-7.8, -10.96, 8.32], [-5.85, -8.0, 8.27], [-7.8, -8.43, 8.15], [-5.85, -9.83, 9.56], [-5.85, -7.07, 9.82], [-7.8, -8.24, 11.09], [-5.85, -10.97, 11.05], [-3.9, -0.02, 11.06], [-5.85, -6.9, 12.44], [-5.85, -9.66, 12.44], [-3.9, 0.0, 13.82], [-5.85, -8.28, 13.82], [-7.8, -8.28, 13.82], [-5.85, -9.66, 15.2], [-5.85, -6.9, 15.2], [-7.8, -8.28, 16.58], [-1.95, 0.0, 16.58], [-3.9, 0.0, 16.58], [-5.85, -6.9, 17.96], [-5.85, -9.66, 17.96], [-3.9, 0.0, 19.34], [-5.85, -8.28, 19.34], [-7.8, -8.28, 19.34], [-5.84, -9.63, 20.79], [-5.86, -6.88, 20.66], [-7.8, -8.28, 22.03], [-5.86, -11.0, 22.12], [-3.9, -0.05, 22.09], [-5.91, -7.13, 23.31], [-5.86, -9.92, 23.65], [-3.9, -0.02, 24.86], [-5.86, -8.11, 24.83], [-7.81, -8.51, 24.98], [-5.86, -6.75, 25.95], [-9.75, -6.6, 7.24], [-3.9, -10.96, 8.32], [-9.75, -8.0, 8.27], [-3.9, -8.43, 8.15], [-9.75, -9.83, 9.56], [-9.76, -7.07, 9.82], [-3.9, -8.24, 11.09], [-9.75, -10.97, 11.05], [-7.8, -0.02, 11.06], [-9.76, -6.9, 12.44], [-9.76, -9.66, 12.44], [0.0, 0.0, 13.82], [-9.76, -8.28, 13.82], [-3.9, -8.28, 13.82], [-9.76, -9.66, 15.2], [-9.76, -6.9, 15.2], [-3.9, -8.28, 16.58], [-5.85, 0.0, 16.58], [0.0, 0.0, 16.58], [-9.76, -6.9, 17.96], [-9.76, -9.66, 17.96], [0.0, 0.0, 19.34], [-9.76, -8.28, 19.34], [-3.9, -8.28, 19.34], [-9.76, -9.63, 20.79], [-9.75, -6.88, 20.65], [-3.91, -8.27, 22.06], [-9.76, -11.0, 22.12], [-7.8, -0.05, 22.12], [-9.69, -7.14, 23.29], [-9.75, -9.93, 23.65], [-3.9, -11.01, 24.88], [-9.75, -8.1, 24.82], [-3.9, -8.44, 24.85], [-9.76, -6.73, 25.91], [-6.52, -0.53, 40.76], [-7.82, -2.73, 39.32], [-1.35, -0.54, 37.05], [-2.66, -2.74, 35.62], [-7.86, -2.75, 33.46], [-1.37, -0.53, 32.02], [-6.6, -0.55, 29.78], [-7.9, -2.76, 28.32], [-2.61, -2.74, 40.76], [-3.92, -4.94, 39.32], [-5.25, -2.74, 37.05], [-6.56, -4.95, 35.62], [-3.96, -4.95, 33.46], [-5.27, -2.75, 32.02], [-2.66, -2.73, 29.79], [-3.99, -4.92, 28.39], [-2.61, -7.15, 40.76], [-3.92, -9.36, 39.32], [-5.25, -7.16, 37.05], [-6.56, -9.36, 35.62], [-3.96, -9.37, 33.46], [-5.27, -7.16, 32.02], [-2.67, -7.16, 29.75], [-3.99, -9.39, 28.34], [-6.52, -4.94, 40.76], [-7.82, -7.15, 39.32], [-9.15, -4.95, 37.05], [-2.66, -7.16, 35.62], [-7.86, -7.16, 33.46], [-9.17, -4.95, 32.02], [-6.59, -4.96, 29.79], [-7.89, -7.17, 28.31], [-6.52, -9.36, 40.76], [-3.92, -0.53, 39.32], [-9.15, -9.37, 37.05], [-6.56, -0.53, 35.62], [-3.96, -0.54, 33.46], [-9.18, -9.37, 32.02], [-6.55, -9.35, 29.79], [-4.0, -0.51, 28.39]], "relaxed_positions_A": [[-5.85, -1.08, 7.24], [-7.8, -5.44, 8.32], [-5.85, -2.48, 8.27], [-7.8, -2.92, 8.15], [-5.85, -4.32, 9.56], [-5.85, -1.55, 9.82], [-7.8, -2.72, 11.09], [-5.85, -5.45, 11.05], [-7.8, -5.54, 11.06], [-5.85, -1.38, 12.44], [-5.85, -4.14, 12.44], [-7.8, -5.52, 13.82], [-5.85, -2.76, 13.82], [-7.8, -2.76, 13.82], [-5.85, -4.14, 15.2], [-5.85, -1.38, 15.2], [-7.8, -2.76, 16.58], [-5.85, -5.52, 16.58], [-7.8, -5.52, 16.58], [-5.85, -1.38, 17.96], [-5.85, -4.14, 17.96], [-7.8, -5.52, 19.34], [-5.85, -2.76, 19.34], [-7.8, -2.76, 19.34], [-5.84, -4.12, 20.78], [-5.86, -1.36, 20.65], [-7.81, -2.76, 22.05], [-5.86, -5.49, 22.11], [-7.8, -5.53, 22.09], [-5.84, -1.62, 23.28], [-5.83, -4.4, 23.64], [-7.8, -5.51, 24.84], [-5.85, -2.58, 24.82], [-7.8, -2.97, 24.86], [-5.89, -1.2, 25.9], [-1.95, -1.08, 7.24], [-3.9, -5.44, 8.32], [-1.95, -2.48, 8.27], [-3.9, -2.92, 8.15], [-1.95, -4.32, 9.56], [-1.95, -1.55, 9.82], [-3.9, -2.72, 11.09], [-1.95, -5.45, 11.05], [-3.9, -5.54, 11.06], [-1.95, -1.38, 12.44], [-1.95, -4.14, 12.44], [-3.9, -5.52, 13.82], [-1.95, -2.76, 13.82], [-3.9, -2.76, 13.82], [-1.95, -4.14, 15.2], [-1.95, -1.38, 15.2], [-3.9, -2.76, 16.58], [-1.95, -5.52, 16.58], [-3.9, -5.52, 16.58], [-1.95, -1.38, 17.96], [-1.95, -4.14, 17.96], [-3.9, -5.52, 19.34], [-1.95, -2.76, 19.34], [-3.9, -2.76, 19.34], [-1.97, -4.12, 20.78], [-1.94, -1.36, 20.66], [-3.9, -2.77, 22.05], [-1.96, -5.49, 22.11], [-3.9, -5.6, 22.11], [-1.96, -1.62, 23.29], [-1.97, -4.4, 23.64], [-3.91, -5.51, 24.88], [-1.95, -2.57, 24.82], [-3.9, -2.94, 24.93], [-1.91, -1.2, 25.91], [-5.85, -6.6, 7.24], [-7.8, -10.96, 8.32], [-5.85, -8.0, 8.27], [-7.8, -8.43, 8.15], [-5.85, -9.83, 9.56], [-5.85, -7.07, 9.82], [-7.8, -8.24, 11.09], [-5.85, -10.97, 11.05], [-3.9, -0.02, 11.06], [-5.85, -6.9, 12.44], [-5.85, -9.66, 12.44], [-3.9, 0.0, 13.82], [-5.85, -8.28, 13.82], [-7.8, -8.28, 13.82], [-5.85, -9.66, 15.2], [-5.85, -6.9, 15.2], [-7.8, -8.28, 16.58], [-1.95, 0.0, 16.58], [-3.9, 0.0, 16.58], [-5.85, -6.9, 17.96], [-5.85, -9.66, 17.96], [-3.9, 0.0, 19.34], [-5.85, -8.28, 19.34], [-7.8, -8.28, 19.34], [-5.85, -9.63, 20.78], [-5.86, -6.88, 20.66], [-7.8, -8.29, 22.03], [-5.86, -11.01, 22.11], [-3.9, -0.05, 22.08], [-5.91, -7.13, 23.3], [-5.86, -9.91, 23.64], [-3.9, -0.01, 24.86], [-5.86, -8.1, 24.83], [-7.81, -8.51, 24.97], [-5.85, -6.72, 25.92], [-9.75, -6.6, 7.24], [-3.9, -10.96, 8.32], [-9.75, -8.0, 8.27], [-3.9, -8.43, 8.15], [-9.75, -9.83, 9.56], [-9.76, -7.07, 9.82], [-3.9, -8.24, 11.09], [-9.75, -10.97, 11.05], [-7.8, -0.02, 11.06], [-9.76, -6.9, 12.44], [-9.76, -9.66, 12.44], [0.0, 0.0, 13.82], [-9.76, -8.28, 13.82], [-3.9, -8.28, 13.82], [-9.76, -9.66, 15.2], [-9.76, -6.9, 15.2], [-3.9, -8.28, 16.58], [-5.85, 0.0, 16.58], [0.0, 0.0, 16.58], [-9.76, -6.9, 17.96], [-9.76, -9.66, 17.96], [0.0, 0.0, 19.34], [-9.76, -8.28, 19.34], [-3.9, -8.28, 19.34], [-9.76, -9.63, 20.79], [-9.75, -6.88, 20.65], [-3.9, -8.28, 22.07], [-9.76, -11.01, 22.11], [-7.8, -0.05, 22.11], [-9.69, -7.14, 23.28], [-9.75, -9.92, 23.64], [-3.9, -11.01, 24.88], [-9.75, -8.09, 24.82], [-3.9, -8.43, 24.83], [-9.76, -6.7, 25.89], [-6.53, -0.53, 40.8], [-7.84, -2.73, 39.36], [-1.36, -0.53, 37.1], [-2.68, -2.74, 35.66], [-7.87, -2.74, 33.5], [-1.37, -0.53, 32.05], [-6.58, -0.54, 29.82], [-7.89, -2.77, 28.35], [-2.63, -2.73, 40.8], [-3.94, -4.94, 39.36], [-5.26, -2.74, 37.1], [-6.58, -4.94, 35.66], [-3.97, -4.95, 33.5], [-5.28, -2.75, 32.05], [-2.67, -2.74, 29.83], [-3.99, -4.93, 28.4], [-2.63, -7.15, 40.8], [-3.94, -9.35, 39.36], [-5.26, -7.15, 37.1], [-6.58, -9.36, 35.66], [-3.97, -9.36, 33.5], [-5.27, -7.16, 32.04], [-2.67, -7.16, 29.8], [-3.98, -9.39, 28.35], [-6.53, -4.94, 40.8], [-7.84, -7.14, 39.36], [-9.17, -4.95, 37.1], [-2.68, -7.15, 35.66], [-7.87, -7.16, 33.5], [-9.18, -4.95, 32.05], [-6.59, -4.95, 29.85], [-7.87, -7.16, 28.34], [-6.53, -9.35, 40.8], [-3.94, -0.52, 39.36], [-9.17, -9.36, 37.1], [-6.58, -0.53, 35.66], [-3.97, -0.53, 33.5], [-9.18, -9.37, 32.05], [-6.57, -9.36, 29.85], [-3.98, -0.52, 28.39]], "largest_force_eV_per_A": 0.015}, "notes_on_the_results": {"warnings": ["SrTiO₃'s bare levels, and so the dipole, are those of its partly filled plane, and may be far from a real surface's. So may the line-up, where the crystals hardly bond.", "Sb has few states at its Fermi level, which its faces, strain or doping can therefore move, and it's calculated without spin–orbit coupling."]}, "run_times": ["structure search with the learned potential PET-MAD and D3 (180 atoms): 547 s on 16 vCPUs (AMD EPYC).", "r²SCAN+rVV10 potentials and edges of a bulk crystal in our DFT code (5 atoms): 4 s on 16 vCPUs (AMD EPYC).", "HSE06 band edges of a bulk crystal in our DFT code (5 atoms): 5 s on 16 vCPUs (Intel Xeon).", "r²SCAN+rVV10 relaxation of a slab in our DFT code, 3 runs (40 to 180 atoms): 30 to 1,876 s each on 16 vCPUs (AMD EPYC, Intel Xeon).", "r²SCAN+rVV10 single point of a slab in our DFT code, 2 runs (140 to 180 atoms): 294 to 680 s each on 60 vCPUs (Intel Xeon).", "r²SCAN+rVV10 single point of a slab in our DFT code (40 atoms): 58 s on 16 vCPUs (AMD EPYC)."]}